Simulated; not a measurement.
{"material": "Pnma GeS(001) on Fm-3m Rb₂Te(110)", "family": "junctions of semiconductors and insulators", "design": {"substrate": "Rb2Te", "film": "GeS", "fit": 1}, "method": "One abrupt interface between two stoichiometric slabs in vacuum, at 0 K, with the film strained to the substrate. Indices are on the axes of each space group's standard setting. Each crystal was relaxed beforehand in r²SCAN+rVV10 in VASP. The learned potential PET-MAD ranked its faces and endings, and with D3 chose the arrangement, and but for magnetic metals and some other magnets set the film's thinning and inner displacements and each slab's far face, which DFT holds as they are. r²SCAN+rVV10 in our DFT code (PAW, 480 eV, dipole correction) relaxed up to 6 Å on each side of the interface, and the same atoms of each slab alone, for up to three pairs of endings. The values are those of the pair with the highest work of separation less the cost of its two cuts, which is the potential's less what the bare slabs gain in DFT. Band edges are those of the unstrained bulk crystals in HSE06, plus any spin–orbit shift from r²SCAN in VASP, lined up by the atoms' potentials in each slab's middle, and followed to the interface along any field there.", "check_against_measurements": {"summary": "The valence offsets were compared with published measurements on 103 pairs, whatever face was measured, and the conduction offsets on 40, many of them derived from measured gaps. They were 0.91 and 0.93 eV off (root mean square). Half of the valence offsets were within 0.38 eV, but 19 missed by over 1 eV, and the worst by 3.9 eV. Sorted afterwards, those with a face that is said to be made neutral by a partly filled plane, or with a warning of a field, did no better than predicting no change, and those with a gap of over 6 eV were about 1.2 eV off. The work and the dipole are unchecked. About a fifth of the library was added after this comparison: most of its magnets, ordered alloys and semimetals, every crystal of over 24 atoms, and those with Pr, Nd or a noble gas.", "properties": {"valence offset": {"bar": "missed, with a mean error in a change of 0.92 eV, against a bar of 0.35 and 1.76 for predicting no change", "least_change_taken_as_resolved": "0.95 eV"}, "conduction offset": {"bar": "missed, with a mean error in a change of 0.70 eV, against a bar of 0.35 and 1.42 for predicting no change", "least_change_taken_as_resolved": "0.95 eV"}}}, "known_limit": "Our DFT code often warns that a k-mesh, which is shifted off Γ, lacks the crystal's symmetry. For 107 bulk crystals with that warning, the HSE06 gaps were within 0.1 eV of VASP's. Its effect on the slabs is untested.", "warnings": ["Nothing tests how far the two crystals would react in time, or whether this interface could be grown. Other faces, endings or oxygen contents can give very different values."], "caution": "Some of these results are doubtful; see the notes after them.", "substrate": {"formula": "Rb2Te", "space_group": "Fm-3m", "lattice_lengths_A": [8.488, 8.488, 8.488], "face": "(110)", "cells_in_the_ending": 1, "outer_planes_before_relaxing": "Rb₂Te, Rb₂Te at 3.0 Å", "on_the_relaxed_bare_face": "each element's outermost atom lies at a depth of 0.0 Å for Rb and 0.1 Å for Te", "hse06_gap_eV": 2.52, "r2scan_rvv10_gap_without_spin_orbit_coupling_eV": 2.21, "spin_orbit_coupling_included": true, "bare_ionisation_energy_eV": 4.2, "bare_electron_affinity_eV": 1.68}, "film": {"formula": "GeS", "space_group": "Pnma", "lattice_lengths_A": [10.519, 3.602, 4.409], "face": "(001)", "cells_in_the_ending": 1, "outer_planes_before_relaxing": "Ge, S₂ at 1.6 Å, Ge at 2.2 Å", "on_the_relaxed_bare_face": "each element's outermost atom lies at a depth of 0.0 Å for Ge and 1.2 Å for S", "note": "The lattice lengths are the unstrained crystal's, and the bare levels the strained film's.", "hse06_gap_eV": 1.69, "r2scan_rvv10_gap_without_spin_orbit_coupling_eV": 1.3, "spin_orbit_coupling_included": true, "bare_ionisation_energy_eV": 5.11, "bare_electron_affinity_eV": 3.42}, "fit": "4 cells of GeS(001) on 3 of Rb₂Te(110), with [100] along [1-1-2], in 152.8 Å² and 214 atoms; the film is strained by +2.0% and −1.2% in the plane and −1.2% along its normal", "values": {"valence_offset_eV": 0.02, "conduction_offset_eV": -0.81, "work_of_separation_J_per_m2": 0.4, "shortest_distance_across_A": 2.71, "interface_dipole_eV": 0.93, "alignment": "between types I and II, as the two valence edges are nearly level"}, "standard_errors": {}, "definitions": {"valence_offset_eV": "The film's valence edge less the substrate's.", "conduction_offset_eV": "The film's conduction edge less the substrate's.", "work_of_separation_J_per_m2": "The energy to part the interface into two relaxed slabs, with the film still strained.", "shortest_distance_across_A": "The shortest distance between an atom of the substrate and one of the film.", "interface_dipole_eV": "How far joining raises the film's levels against the substrate's, from where a common vacuum level puts them."}, "search": ["the learned potential PET-MAD, with D3's dispersion, relaxed 32 placings, and has a work of separation of 0.43 J/m² for this one", "Rb₂Te ends, before relaxing and in one cell of its face, in Rb₂Te, Rb₂Te at 3.0 Å", "GeS ends, before relaxing and in one cell of its face, in Ge, S₂ at 1.6 Å, Ge at 2.2 Å"], "other_endings": [], "bonding": "shortest distance across 2.71 Å (Ge–Te, the film's atom first); contacts within 1.17 times their covalent radii and 0.7 Å of both atoms' shortest: Ge–Te 1.3 per nm² at 2.71–2.73 Å, S–Rb 4.6 per nm² at 3.28–3.71 Å, Ge–Rb 5.2 per nm² at 3.34–3.90 Å", "structure": {"cell_A": [[6.002, 8.488, 0.0], [-12.005, 8.488, 0.0], [0.0, 0.0, 53.76]], "symbols": "Rb Rb Te Rb Rb Te Rb Rb Te Rb Rb Te Rb Rb Te Rb Rb Te Rb Rb Te Rb Rb Te Rb Rb Te Rb Rb Te Rb Rb Te Rb Rb Te Rb Rb Te Rb Rb Te Rb Rb Te Rb Rb Te Rb Rb Te Rb Rb Te Ge S S Ge Ge S S Ge Ge S S Ge Ge S S Ge Ge S S Ge Ge S S Ge Ge S S Ge Ge S S Ge Ge S S Ge Ge S S Ge Ge S S Ge Ge S S Ge Ge S S Ge Ge S S Ge Ge S S Ge Ge S S Ge Ge S S Ge Ge S S Ge Ge S S Ge Ge S S Ge Ge S S Ge Ge S S Ge Ge S S Ge Ge S S Ge Ge S S Ge Ge S S Ge Ge S S Ge Ge S S Ge Ge S S Ge Ge S S Ge Ge S S Ge Ge S S Ge Ge S S Ge Ge S S Ge Ge S S Ge Ge S S Ge Ge S S Ge Ge S S Ge Ge S S Ge Ge S S Ge", "substrate_atoms": 54, "positions_from_the_learned_potential_A": [[-6.01, 14.71, 7.37], [-6.01, 10.75, 7.36], [-3.01, 12.73, 7.49], [-3.0, 10.6, 10.39], [-9.01, 6.38, 10.38], [-6.01, 8.49, 10.26], [-6.0, 14.85, 13.34], [-6.0, 10.61, 13.34], [-3.0, 12.73, 13.34], [-3.0, 10.61, 16.34], [-9.0, 6.37, 16.34], [-6.0, 8.49, 16.34], [-6.09, 14.78, 19.21], [-5.82, 10.67, 19.21], [-3.04, 12.88, 19.37], [-1.73, 10.43, 23.87], [-4.24, 13.24, 22.8], [-5.17, 9.45, 22.55], [-0.01, 6.22, 7.37], [-0.0, 2.26, 7.36], [2.99, 4.24, 7.49], [-9.01, 10.6, 10.39], [3.0, 6.38, 10.38], [5.99, 8.49, 10.26], [0.0, 6.37, 13.34], [0.0, 2.12, 13.34], [-9.0, 12.73, 13.34], [-9.0, 10.61, 16.34], [3.0, 6.37, 16.34], [0.0, 0.0, 16.34], [0.18, 6.21, 19.21], [0.01, 2.18, 19.33], [-8.91, 12.54, 19.35], [-8.54, 10.9, 22.49], [2.68, 6.71, 23.69], [5.72, 8.28, 22.13], [-6.01, 6.22, 7.37], [-0.0, 10.75, 7.36], [-3.01, 4.24, 7.49], [3.0, 10.6, 10.39], [-3.0, 6.38, 10.38], [-0.01, 8.49, 10.26], [-6.0, 6.37, 13.34], [0.0, 10.61, 13.34], [-3.0, 4.24, 13.34], [3.0, 10.61, 16.34], [-3.0, 6.37, 16.34], [-0.0, 8.49, 16.34], [-6.17, 6.51, 19.62], [-0.2, 10.65, 19.29], [-3.1, 4.34, 19.25], [2.73, 10.47, 21.85], [-2.85, 6.73, 22.0], [0.14, 8.3, 21.94], [-3.84, 10.78, 46.4], [-1.77, 10.54, 45.14], [-5.03, 9.11, 45.11], [-0.36, 12.52, 44.64], [-3.34, 8.32, 43.53], [-2.04, 13.34, 43.08], [-4.69, 6.4, 42.95], [-3.4, 11.41, 42.36], [-6.36, 7.21, 41.37], [-1.7, 10.63, 40.79], [-5.02, 9.12, 40.67], [-0.34, 12.55, 40.14], [-3.34, 8.3, 39.09], [-2.02, 13.37, 38.56], [-4.71, 6.38, 38.5], [-3.38, 11.44, 37.96], [-6.38, 7.2, 36.92], [-1.71, 10.63, 36.39], [-5.02, 9.12, 36.32], [-0.34, 12.55, 35.79], [-3.34, 8.3, 34.74], [-2.02, 13.37, 34.21], [-4.71, 6.38, 34.14], [-3.38, 11.44, 33.61], [-6.38, 7.2, 32.57], [-1.71, 10.63, 32.03], [-5.02, 9.12, 31.97], [-0.34, 12.55, 31.43], [-3.34, 8.3, 30.38], [-2.02, 13.37, 29.84], [-4.71, 6.4, 29.73], [-3.37, 11.44, 29.19], [-6.35, 7.22, 28.07], [-1.66, 10.66, 27.6], [-4.91, 9.13, 27.47], [-0.43, 12.68, 27.02], [-3.3, 8.21, 25.95], [-2.07, 13.33, 25.43], [-4.73, 6.4, 25.3], [-6.46, 7.36, 23.72], [-6.84, 12.91, 46.4], [-4.77, 12.66, 45.14], [-8.03, 11.24, 45.11], [-3.37, 14.65, 44.64], [-6.34, 10.44, 43.53], [-5.04, 15.46, 43.08], [-7.69, 8.52, 42.95], [-6.4, 13.53, 42.36], [-9.37, 9.33, 41.37], [-4.7, 12.75, 40.79], [-8.02, 11.24, 40.67], [-3.34, 14.67, 40.14], [-6.34, 10.42, 39.09], [-5.02, 15.49, 38.56], [-7.71, 8.5, 38.5], [-6.38, 13.57, 37.96], [-9.38, 9.32, 36.92], [-4.71, 12.75, 36.39], [-8.02, 11.24, 36.32], [-3.34, 14.67, 35.79], [-6.34, 10.42, 34.74], [-5.02, 15.49, 34.21], [-7.71, 8.5, 34.14], [-6.38, 13.57, 33.61], [-9.38, 9.32, 32.57], [-4.71, 12.75, 32.03], [-8.02, 11.24, 31.97], [-3.34, 14.67, 31.43], [-6.34, 10.42, 30.38], [-5.04, 15.48, 29.84], [-7.69, 8.51, 29.67], [-6.37, 13.56, 29.19], [-9.4, 9.27, 28.15], [-4.71, 12.76, 27.64], [-8.06, 11.21, 27.46], [-3.3, 14.63, 26.97], [-6.28, 10.37, 25.85], [-5.15, 15.29, 25.43], [-7.61, 8.53, 25.38], [-10.19, 8.3, 23.9], [2.16, 6.54, 46.4], [4.24, 6.29, 45.14], [0.97, 4.87, 45.11], [5.64, 8.28, 44.64], [2.67, 4.08, 43.53], [3.97, 9.1, 43.08], [1.31, 2.15, 42.95], [2.6, 7.17, 42.36], [-0.36, 2.97, 41.37], [4.31, 6.39, 40.79], [0.98, 4.88, 40.67], [5.66, 8.3, 40.14], [2.66, 4.05, 39.09], [3.99, 9.12, 38.56], [1.29, 2.13, 38.5], [2.62, 7.2, 37.96], [-0.38, 2.95, 36.92], [4.29, 6.38, 36.39], [0.98, 4.88, 36.32], [5.66, 8.3, 35.79], [2.66, 4.05, 34.74], [3.99, 9.12, 34.21], [1.29, 2.13, 34.14], [2.62, 7.2, 33.61], [-0.38, 2.95, 32.57], [4.29, 6.38, 32.03], [0.98, 4.88, 31.97], [5.66, 8.3, 31.43], [2.66, 4.05, 30.38], [3.98, 9.1, 29.83], [1.3, 2.12, 29.75], [2.61, 7.21, 29.16], [-0.39, 2.88, 28.18], [4.26, 6.38, 27.56], [0.99, 4.79, 27.42], [5.65, 8.25, 27.0], [2.64, 3.92, 25.95], [3.95, 9.16, 25.47], [1.28, 1.91, 25.12], [-0.79, 2.16, 24.06], [-0.84, 8.66, 46.4], [1.24, 8.41, 45.14], [-2.03, 6.99, 45.11], [2.64, 10.4, 44.64], [-0.33, 6.2, 43.53], [0.97, 11.22, 43.08], [-1.69, 4.27, 42.95], [-0.4, 9.29, 42.36], [-3.36, 5.09, 41.37], [1.3, 8.51, 40.79], [-2.02, 7.0, 40.67], [2.66, 10.43, 40.14], [-0.34, 6.18, 39.09], [0.99, 11.24, 38.56], [-1.71, 4.26, 38.5], [-0.38, 9.32, 37.96], [-3.38, 5.08, 36.92], [1.29, 8.5, 36.39], [-2.02, 7.0, 36.32], [2.66, 10.43, 35.79], [-0.34, 6.18, 34.74], [0.99, 11.24, 34.21], [-1.71, 4.26, 34.14], [-0.38, 9.32, 33.61], [-3.38, 5.08, 32.57], [1.29, 8.5, 32.03], [-2.02, 7.0, 31.97], [2.66, 10.43, 31.43], [-0.34, 6.18, 30.38], [0.99, 11.25, 29.85], [-1.68, 4.24, 29.72], [-0.36, 9.34, 29.17], [-3.4, 5.06, 28.18], [1.31, 8.53, 27.56], [-2.0, 6.98, 27.54], [2.68, 10.48, 27.11], [-0.43, 6.13, 25.91], [1.01, 11.32, 25.5], [-1.77, 4.21, 25.48], [-3.8, 4.46, 24.29]], "relaxed_positions_A": [[-6.01, 14.71, 7.37], [-6.01, 10.75, 7.36], [-3.01, 12.73, 7.49], [-3.0, 10.6, 10.39], [-9.01, 6.38, 10.38], [-6.01, 8.49, 10.26], [-6.0, 14.85, 13.34], [-6.0, 10.61, 13.34], [-3.0, 12.73, 13.34], [-3.0, 10.61, 16.34], [-9.0, 6.37, 16.34], [-6.0, 8.49, 16.34], [-6.08, 14.81, 19.23], [-5.82, 10.64, 19.24], [-3.04, 12.87, 19.4], [-1.72, 10.45, 23.86], [-4.29, 13.21, 22.84], [-5.14, 9.41, 22.6], [-0.01, 6.22, 7.37], [-0.0, 2.26, 7.36], [2.99, 4.24, 7.49], [-9.01, 10.6, 10.39], [3.0, 6.38, 10.38], [5.99, 8.49, 10.26], [0.0, 6.37, 13.34], [0.0, 2.12, 13.34], [-9.0, 12.73, 13.34], [-9.0, 10.61, 16.34], [3.0, 6.37, 16.34], [0.0, 0.0, 16.34], [0.18, 6.19, 19.19], [0.02, 2.18, 19.33], [-8.88, 12.56, 19.41], [-8.51, 10.88, 22.55], [2.73, 6.69, 23.69], [5.71, 8.32, 22.18], [-6.01, 6.22, 7.37], [-0.0, 10.75, 7.36], [-3.01, 4.24, 7.49], [3.0, 10.6, 10.39], [-3.0, 6.38, 10.38], [-0.01, 8.49, 10.26], [-6.0, 6.37, 13.34], [0.0, 10.61, 13.34], [-3.0, 4.24, 13.34], [3.0, 10.61, 16.34], [-3.0, 6.37, 16.34], [0.0, 8.49, 16.34], [-6.16, 6.49, 19.6], [-0.21, 10.63, 19.29], [-3.09, 4.3, 19.25], [2.72, 10.47, 21.92], [-2.86, 6.69, 21.95], [0.15, 8.25, 21.96], [-3.84, 10.79, 46.31], [-1.76, 10.54, 45.06], [-5.02, 9.12, 45.03], [-0.36, 12.53, 44.56], [-3.33, 8.33, 43.45], [-2.03, 13.35, 43.0], [-4.69, 6.4, 42.86], [-3.4, 11.42, 42.28], [-6.36, 7.22, 41.28], [-1.69, 10.64, 40.71], [-5.01, 9.13, 40.59], [-0.34, 12.55, 40.06], [-3.34, 8.3, 39.01], [-2.01, 13.37, 38.48], [-4.71, 6.38, 38.41], [-3.38, 11.45, 37.88], [-6.38, 7.2, 36.84], [-1.71, 10.63, 36.3], [-5.01, 9.13, 36.24], [-0.34, 12.55, 35.7], [-3.34, 8.3, 34.65], [-2.01, 13.37, 34.12], [-4.71, 6.38, 34.06], [-3.38, 11.45, 33.52], [-6.38, 7.2, 32.48], [-1.71, 10.63, 31.95], [-5.01, 9.13, 31.88], [-0.34, 12.55, 31.35], [-3.34, 8.3, 30.3], [-2.01, 13.37, 29.78], [-4.7, 6.4, 29.69], [-3.38, 11.45, 29.15], [-6.36, 7.22, 28.05], [-1.67, 10.65, 27.56], [-4.92, 9.15, 27.5], [-0.45, 12.69, 27.0], [-3.3, 8.24, 25.99], [-2.08, 13.33, 25.41], [-4.75, 6.4, 25.43], [-6.44, 7.32, 23.79], [-6.84, 12.91, 46.31], [-4.76, 12.66, 45.06], [-8.03, 11.24, 45.03], [-3.36, 14.65, 44.56], [-6.33, 10.45, 43.45], [-5.03, 15.47, 43.0], [-7.69, 8.52, 42.86], [-6.4, 13.54, 42.28], [-9.36, 9.34, 41.28], [-4.69, 12.76, 40.71], [-8.01, 11.25, 40.59], [-3.34, 14.68, 40.06], [-6.34, 10.43, 39.01], [-5.01, 15.49, 38.48], [-7.71, 8.51, 38.41], [-6.38, 13.57, 37.88], [-9.38, 9.33, 36.84], [-4.71, 12.75, 36.3], [-8.01, 11.25, 36.24], [-3.34, 14.68, 35.7], [-6.34, 10.43, 34.65], [-5.01, 15.49, 34.12], [-7.71, 8.51, 34.06], [-6.38, 13.57, 33.52], [-9.38, 9.33, 32.48], [-4.71, 12.75, 31.95], [-8.01, 11.25, 31.88], [-3.34, 14.68, 31.35], [-6.34, 10.43, 30.3], [-5.03, 15.5, 29.77], [-7.69, 8.51, 29.65], [-6.37, 13.57, 29.15], [-9.41, 9.26, 28.12], [-4.71, 12.77, 27.61], [-8.06, 11.21, 27.48], [-3.3, 14.65, 26.94], [-6.3, 10.37, 25.85], [-5.16, 15.28, 25.41], [-7.61, 8.5, 25.43], [-10.2, 8.31, 23.88], [2.16, 6.54, 46.31], [4.24, 6.3, 45.06], [0.98, 4.87, 45.03], [5.64, 8.29, 44.56], [2.67, 4.08, 43.45], [3.97, 9.1, 43.0], [1.32, 2.16, 42.86], [2.61, 7.17, 42.28], [-0.36, 2.97, 41.28], [4.31, 6.39, 40.71], [0.99, 4.88, 40.59], [5.66, 8.31, 40.06], [2.66, 4.06, 39.01], [3.99, 9.13, 38.48], [1.29, 2.14, 38.41], [2.62, 7.21, 37.88], [-0.38, 2.96, 36.84], [4.3, 6.39, 36.3], [0.99, 4.88, 36.24], [5.66, 8.31, 35.7], [2.66, 4.06, 34.65], [3.99, 9.13, 34.12], [1.29, 2.14, 34.06], [2.62, 7.21, 33.52], [-0.38, 2.96, 32.48], [4.3, 6.39, 31.95], [0.99, 4.88, 31.88], [5.66, 8.31, 31.35], [2.66, 4.06, 30.3], [3.99, 9.11, 29.77], [1.3, 2.12, 29.72], [2.61, 7.21, 29.12], [-0.41, 2.86, 28.18], [4.26, 6.38, 27.53], [1.01, 4.78, 27.47], [5.65, 8.26, 26.98], [2.61, 3.89, 25.96], [3.95, 9.18, 25.44], [1.26, 1.87, 25.21], [-0.79, 2.25, 24.11], [-0.84, 8.67, 46.31], [1.24, 8.42, 45.06], [-2.02, 7.0, 45.03], [2.64, 10.41, 44.56], [-0.33, 6.2, 43.45], [0.97, 11.23, 43.0], [-1.69, 4.28, 42.86], [-0.39, 9.29, 42.28], [-3.36, 5.09, 41.28], [1.31, 8.52, 40.71], [-2.01, 7.0, 40.59], [2.66, 10.43, 40.06], [-0.34, 6.18, 39.01], [0.99, 11.25, 38.48], [-1.71, 4.26, 38.41], [-0.38, 9.33, 37.88], [-3.38, 5.08, 36.84], [1.29, 8.51, 36.3], [-2.01, 7.0, 36.24], [2.66, 10.43, 35.7], [-0.34, 6.18, 34.65], [0.99, 11.25, 34.12], [-1.71, 4.26, 34.06], [-0.38, 9.33, 33.52], [-3.38, 5.08, 32.48], [1.29, 8.51, 31.95], [-2.01, 7.0, 31.88], [2.66, 10.43, 31.35], [-0.34, 6.18, 30.3], [0.99, 11.26, 29.78], [-1.69, 4.24, 29.71], [-0.37, 9.34, 29.13], [-3.38, 5.05, 28.15], [1.31, 8.53, 27.53], [-1.98, 7.0, 27.58], [2.68, 10.47, 27.09], [-0.4, 6.12, 25.95], [1.02, 11.33, 25.48], [-1.77, 4.19, 25.63], [-3.76, 4.51, 24.36]], "largest_force_eV_per_A": 0.024}, "notes_on_the_results": {"warnings": ["The joined cell has rearranged, moving an atom of Rb in Rb₂Te by 2.1 Å and an atom of Ge in GeS by 1.3 Å, and another search could end elsewhere."]}, "run_times": ["structure search with the learned potential PET-MAD and D3 (214 atoms): 439 s on 16 vCPUs (AMD EPYC).", "r²SCAN+rVV10 potentials and edges of a bulk crystal in our DFT code, 2 runs (3 to 8 atoms): 4 to 6 s each on 16 vCPUs (AMD EPYC, Intel Xeon).", "HSE06 band edges of a bulk crystal in our DFT code, 2 runs (3 to 8 atoms): 5 to 6 s each on 16 vCPUs (AMD EPYC).", "r²SCAN+rVV10 relaxation of a slab in our DFT code, 3 runs (54 to 214 atoms): 40 to 1,209 s each on 16 vCPUs (AMD EPYC, Intel Xeon).", "r²SCAN+rVV10 single point of a slab in our DFT code, 3 runs (54 to 214 atoms): 14 to 225 s each on 16 vCPUs (AMD EPYC)."]}